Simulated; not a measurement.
{"film": "amorphous In–Ga–Zn oxide (In:Ga:Zn = 4:2:3)", "defect": "one added Cl", "series": "Added Cl atoms in amorphous In–Ga–Zn oxide (In:Ga:Zn = 4:2:3), from site to site", "method": "Plane-wave PAW DFT in our DFT code, at the one k-point (¼, ¼, ¼) and at the film's own fixed lattice. r²SCAN found the structures, with the middle of a smooth cutoff at 330 eV in the searches and then at 540 eV. HSE06, DD-PBE0 and HISS are single points at those structures, at 510 eV. DD-PBE0 has 1/ε∞ = 0.267 of exact exchange, by the film's calculated ε∞, and HISS is a double range-separated hybrid. An even number of electrons was relaxed without spin, and then tested for a lower magnetic state in r²SCAN, but not in the hybrids. \"HSE06, relaxed\" is no single point, but has each structure converged again in HSE06. At each charge DFT relaxed starting structures about the site. Where a first round of those gave a form of the wanted sort, with an even number of electrons, a learned potential proposed more. The lowest form of that sort was taken, which needn't be the lowest in the cell. Where hops were searched, it then settled, step by step, into any lower minimum that it reaches with its charge kept, either over less than 0.2 eV or, if that minimum is no hop away, by a way no higher than its lowest hop. The film wasn't annealed about it. Only the ion Cl⁻ was searched, between the film's atoms or in the place of an O that it pushes out. The first starts lay within about 3.5 Å of the chosen O, and were followed wherever they relaxed to. A hop moves the defect by over 1.5 Å, or changes which anions are bonded to each other. It keeps its charge all the way, and in r²SCAN has a barrier back of at least 0.15 eV. Ways on which the charge leaves for a band weren't aimed at, and don't count. A move of under 2.5 Å counts only if the ion both loses a metal and gains one. Changing places with an O was hardly searched. A hop may only cross the void that it's in, and leaving that can take several times as much, so the lowest doesn't show how mobile it is. A hop's barrier is r²SCAN's highest saddle over the start, with no zero-point energy or correction for images. Where it has several, those within 0.1 eV of that one were tested too, and some lower ones, as where its prefactor is large. Its rate adds the waiting time over any of them that lengthens the wait by a quarter or more in some method. An untested one may still be the slowest. A rate is along that one way, and counts no time in any minimum but the start. A hop's end may fall further. A single hop may be undone, so these aren't the activation energies of diffusion. Climbing-image nudged elastic bands (NEBs) ran towards the likeliest neighbouring minima. A saddle was sought at each hump, and any that converged was relaxed down both sides, until saddles, or NEBs with no hump, joined the two ends, or a few rounds had run. The lowest hops found are given, with each sort of end in turn. Rates are from harmonic transition-state theory with quantum modes and no thermal expansion, times Skodje and Truhlar's tunnelling factor for a parabolic barrier. A prefactor is one saddle's rate divided by exp(−barrier/kT), so it includes the zero-point energy, which the barrier leaves out. Every method's rate has r²SCAN's prefactor, in which any other mode within 15 cm⁻¹ of zero counts as 15. The modes are the whole cell's, at the lower cutoff. Structures and charges are r²SCAN's. A way that was still unjoined after a few rounds of NEBs was dropped, unless those put it under every joined hop, in which case more were run. In, Ga and Zn count as bonded to O, F or N within 2.65, 2.35 and 2.5 Å, and to Cl within 0.35 more. Two anions are bonded within 2.1 Å, or 2.3 with Cl. A metal's count of O leaves out an added O₂. Its bond to O is broken or made if it passes that length by 0.15 Å on both sides.", "film's_making": "The film is modelled by 6 cubic, periodic and stoichiometric cells of 168 atoms, with no surface and no hydrogen of their own. A learned potential cooled each from a melt, at 10 K/ps from 1,900 to 700 K, at no pressure. 2 more of this film's cells were dropped for beginning to crystallise. r²SCAN relaxed the cells to zero pressure, though a cube keeps a shear stress of about 1 GPa, and aged them: it put a vacancy (neutral, and +2) or a proton at each O, or a hydride beside each metal atom, relaxed, undid that and relaxed again, and kept any form that was over 0.04 eV lower with no O–O or metal–metal bond. A wider search can still find lower ones. A sputtered or ALD film isn't made so, and its structure may differ.", "known_errors": "At 14 sites of seven such defects in two compositions, r²SCAN's search was repeated with about twice the starts and paths. Two, of F and Cl in an O's place, found lower starts and hadn't ended. Of the others' 14 lowest barriers, eight stayed within 0.05 eV, and six fell, by 3 to 23%, so a lower hop is often missed. Converged again in cells four times as large, in r²SCAN at the lower cutoff, 13 barriers moved by 0.06 eV (root mean square; 4% of their mean), and one of them by about 20%. Another, which moves 26 atoms, didn't converge there. At the same structures, 94 r²SCAN barriers, none of them O₂'s, differed in VASP by 0.05 eV (root mean square; 4% of their mean), and the oxide ion's by 9%. Against the RPA at the same structures, 131 barriers of F, Cl, N₂ and the oxide ion differed by 8% in r²SCAN, 4% in HSE06, 5% in DD-PBE0 and 14% in HISS (root mean squares, over their mean of 1.3 eV). These defects' prefactors weren't tested, and nor was the harmonic approximation.", "lab_check": "We know of no measured barrier or rate that is surely this defect's, so these values are unchecked.", "cell": {"atoms": "In32 Ga16 Zn24 O96", "side_Å": 12.96, "film's_density_g/cm³": 6.04}, "site": "cell 4, site 127, an O that was chosen at random, apart from its cell's others", "charges": [{"charge": "−1", "start": {"it_is": "a chloride ion", "its_anions": [{"atom": "Cl", "its_metals_(and_how_many_O_each_has)": "Zn at 2.25 Å (3 O), In at 2.73 Å (5 O), Zn at 2.74 Å (4 O)", "Bader_charge_e": -0.67}]}, "search": "21 relaxations at neighbouring places, 32 NEBs and 19 saddles, some of which may be the same", "hops": [{"hop": "Cl moves to another place", "its_move_Å": 4.94, "its_metals": {"kept": "Zn", "lost": "InZn", "gained": "Zn"}, "saddles_on_the_way": 1, "film's_change": {"furthest_move": "Cl by 4.94 Å", "move_over_0.5_Å": "1 Cl, 6 O and 2 Zn", "bonds_broken": "1 Zn–O", "bonds_made": "2 In–O and 2 Zn–O"}, "saddle": {"its_unstable_mode_moves_most": "Cl", "its_anions": [{"atom": "Cl", "its_metals_(and_how_many_O_each_has)": "Zn at 2.16 Å (3 O), Ga at 2.41 Å (4 O), Zn at 2.50 Å (4 O), In at 2.93 Å (6 O)", "Bader_charge_e": -0.65}], "atoms_within_3.5_Å_of_the_moving_Cl_xyz": "Cl 0.00 0.00 0.00; Zn -1.85 0.17 1.10; Ga -0.64 -0.71 -2.21; Zn 1.23 0.76 2.04; O 1.20 -0.35 -2.25; O -2.31 -0.67 -1.30; O -0.66 0.67 2.66; O 2.67 -0.08 0.95; In 2.42 -1.46 -0.79; O 1.67 2.37 0.62; O 1.04 -2.87 -0.10; O -2.43 2.01 0.86; Zn 0.98 2.96 -1.10; Ga 3.16 1.40 -0.18", "imaginary_wavenumber_cm⁻¹": 87}, "end": {"it_is": "a chloride ion", "its_anions": [{"atom": "Cl", "its_metals_(and_how_many_O_each_has)": "Zn at 2.39 Å (4 O), Zn at 2.56 Å (4 O)", "Bader_charge_e": -0.7}]}, "end_over_the_start_eV": {"r²SCAN": 0.48, "HSE06": 0.64, "DD-PBE0": 0.67, "HISS": 0.9, "HSE06, relaxed": 0.66}, "barrier_eV": {"r²SCAN": 1.43, "HSE06": 1.45, "DD-PBE0": 1.47, "HISS": 1.56, "HSE06, relaxed": 1.46}, "barrier's_range_across_methods": {"eV": 0.13, "percent_of_their_mean": 8}, "zero-point_change_eV": -0.02, "rates": {"100 °C": {"prefactor_THz": 9.3, "log10_of_the_rate_per_second": {"r²SCAN": -6.4, "HSE06": -6.7, "DD-PBE0": -6.8, "HISS": -8.1, "HSE06, relaxed": -6.8}, "range_in_decades": 1.7}, "250 °C": {"prefactor_THz": 8.7, "log10_of_the_rate_per_second": {"r²SCAN": -0.9, "HSE06": -1.1, "DD-PBE0": -1.2, "HISS": -2.1, "HSE06, relaxed": -1.2}, "range_in_decades": 1.2}, "400 °C": {"prefactor_THz": 8.5, "log10_of_the_rate_per_second": {"r²SCAN": 2.2, "HSE06": 2.0, "DD-PBE0": 1.9, "HISS": 1.3, "HSE06, relaxed": 2.0}, "range_in_decades": 0.9}}}, {"hop": "Cl moves to another place", "its_move_Å": 2.8, "its_metals": {"kept": "Zn", "lost": "InZn", "gained": "InZn"}, "saddles_on_the_way": 1, "film's_change": {"furthest_move": "Cl by 2.80 Å", "move_over_0.5_Å": "1 Cl, 10 O, 2 Zn, 2 Ga and 1 In", "bonds_broken": "3 In–O, 1 Ga–O and 2 Zn–O", "bonds_made": "2 Ga–O and 3 Zn–O"}, "saddle": {"its_unstable_mode_moves_most": "O", "its_anions": [{"atom": "Cl", "its_metals_(and_how_many_O_each_has)": "Zn at 2.27 Å (4 O), In at 2.54 Å (5 O), Zn at 2.71 Å (4 O), In at 3.00 Å (6 O)", "Bader_charge_e": -0.67}], "moving_O's_metals": "Ga at 1.83 Å (4 O), Ga at 1.89 Å (5 O), In at 2.23 Å (5 O), Zn at 2.48 Å (4 O)", "atoms_within_3.5_Å_of_the_moving_O_xyz": "O 0.00 0.00 0.00; Ga 1.01 -1.45 0.48; Ga -0.21 0.94 1.62; In 0.90 0.93 -1.81; Zn -2.10 -0.99 -0.86; Cl 0.23 -1.49 -2.14; O -0.59 2.49 0.63; O 1.18 -0.70 2.26; O -2.74 0.72 -0.21; O 2.72 0.64 -0.94; O -1.59 0.13 2.51; Ga -1.85 2.24 -0.68; O 0.11 -2.94 1.12; O -1.17 1.72 -2.43; O 2.51 -2.19 -0.23", "imaginary_wavenumber_cm⁻¹": 70}, "end": {"it_is": "a chloride ion", "its_anions": [{"atom": "Cl", "its_metals_(and_how_many_O_each_has)": "Zn at 2.36 Å (4 O), Zn at 2.51 Å (3 O), In at 2.55 Å (5 O)", "Bader_charge_e": -0.67}]}, "end_over_the_start_eV": {"r²SCAN": 1.44, "HSE06": 1.59, "DD-PBE0": 1.63, "HISS": 1.92, "HSE06, relaxed": 1.59}, "barrier_eV": {"r²SCAN": 1.63, "HSE06": 1.8, "DD-PBE0": 1.84, "HISS": 2.2, "HSE06, relaxed": 1.81}, "barrier's_range_across_methods": {"eV": 0.57, "percent_of_their_mean": 31}, "zero-point_change_eV": -0.11, "rates": {"100 °C": {"prefactor_THz": 1500.0, "log10_of_the_rate_per_second": {"r²SCAN": -6.8, "HSE06": -9.1, "DD-PBE0": -9.7, "HISS": -14.5, "HSE06, relaxed": -9.3}, "range_in_decades": 7.7}, "250 °C": {"prefactor_THz": 960.0, "log10_of_the_rate_per_second": {"r²SCAN": -0.7, "HSE06": -2.4, "DD-PBE0": -2.7, "HISS": -6.2, "HSE06, relaxed": -2.4}, "range_in_decades": 5.5}, "400 °C": {"prefactor_THz": 800.0, "log10_of_the_rate_per_second": {"r²SCAN": 2.7, "HSE06": 1.4, "DD-PBE0": 1.1, "HISS": -1.5, "HSE06, relaxed": 1.4}, "range_in_decades": 4.3}}, "notes": ["Much of the cell rearranges on the way, so its barrier and prefactor may depend strongly on the cell's size."]}], "barriers_of_the_other_hops_that_were_found,_in_r²SCAN_at_the_lower_cutoff_eV": [1.74, 1.79, 2.1, 2.11]}], "note_on_the_runs": "A run of rough relaxations has up to four, with the time of all and the steps of the longest.", "run_times": ["rough r²SCAN relaxations of a search, in our DFT code, 6 runs (169 atoms): 204 to 1,978 s each on 4 vCPUs (AMD EPYC, Intel Xeon).", "rough r²SCAN bands, with their saddles and descents, in our DFT code, 32 runs (169 atoms): 185 to 5,564 s each on 4 vCPUs (AMD EPYC, Intel Xeon).", "r²SCAN saddle search and single point, in our DFT code, 2 runs (169 atoms): 237 to 306 s each on 8 vCPUs (AMD EPYC).", "single points in HSE06, DD-PBE0, HISS, with the search for lower states, in our DFT code, 2 runs (169 atoms): 42 to 49 s each on one H100.", "HSE06 saddle search and single point, in our DFT code, 2 runs (169 atoms): 1,222 to 1,528 s each on 16 vCPUs (Intel Xeon).", "r²SCAN relaxation and single point, in our DFT code, 2 runs (169 atoms): 197 to 257 s each on 8 vCPUs (AMD EPYC, Intel Xeon).", "single points in HSE06, DD-PBE0, HISS, with the search for lower states, in our DFT code, 2 runs (169 atoms): 639 to 818 s each on 16 vCPUs (AMD EPYC).", "HSE06 relaxation and single point, in our DFT code, 2 runs (169 atoms): 355 to 368 s each on 16 vCPUs (AMD EPYC).", "the whole cell's rough r²SCAN force constants, by finite differences, in our DFT code (169 atoms): 14,289 s on 4 vCPUs (Intel Xeon).", "the whole cell's rough r²SCAN force constants, by finite differences, in our DFT code, 2 runs (169 atoms): 198 to 231 s each on one H100."]}